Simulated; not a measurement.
{"series": "Thermal ALD from TiF4 and SiH2I2", "what_changes": "the film or its face", "about": "These values are gathered from the members' own records, and the series may have further members that aren't given here. A pair of members is compared in the methods that have both. The methods disagree on it if two put it in opposite orders, each by more than any stated margin, and it's otherwise too close to tell if one is within that margin. Signs are counted likewise. A percentage is null where the mean size is within the margin. Agreement between methods doesn't show that they're right.", "quantities": [{"quantity": "the lowest temperature at which the film grows, limited or not, in K", "methods_and_checks": ["Our own mean-field simulations of thermal ALD on one face of the film, every 25 °C from 50 to 650 °C, with rate constants from plane-wave DFT: rev-vdW-DF2's structures and vibrations, and each functional's single points. Doses are 10 Pa of the precursor for 2 s and 100 Pa of each co-reactant for 10 s. optB88-vdW is close kin to rev-vdW-DF2, and RPBE has no dispersion, which can give a molecule a false barrier to landing. The model has only the film's own surface and buries free carbon only where a quantity says so, so it can miss the decomposition that ends a real window. It assumes that by-products never return, so that an uphill cycle can run, that a dose of Si or B limits itself, and that just one layer of a compound film can react in a cycle, and mixes freely. It also assumes that H and a co-reactant's own species don't crowd the precursor's, though in DFT's layers they do. Many windows rest on that, so a note gives rev-vdW-DF2's value with shared crowding where it differs. Each cycle has its own list of steps, whose choice can change a carbon-bearing precursor's growth hundreds of times, and decide whether there is any. A full layer can jam, since a step's products need their whole size in it, which can give a false lack of growth. Growth can be very sensitive to those sizes: making one residue 7% smaller cut one cycle's a hundredfold, and giving fragments that differ only in H their own sizes, in place of one, moved some onsets by over 200 K, in several functionals alike. Growth counts as the film's where it's near its composition, the precursor doesn't go on depositing with its residues, and no one foreign solid stays favoured, with over one atom a nm² of its foreign elements on the face, through all the doses (in unlimited growth, the precursor's) of the last cycle, or of most of the last ones where they swing. One usually is after some dose, so a real film may be impure. Growth doesn't count as self-limited where a longer dose of the precursor, or of a co-reactant with Al or Zn, was found to raise the deposit steeply, to several layers. All four functionals put every checked deposition from a halide, a carbonyl or RuO4 too far uphill, by about half of its enthalpy's mean size, so a lack of growth, or etching, may be false even where they agree. This model missed our pass mark against published processes (70% of each outcome right, and temperatures within 50 K, better than guessing their median and 75% in order). So did an earlier version, whose cases guided its changes. It ran at its own doses, on flat faces, and is fitted to no case, but wasn't built blind to any. Growth counted, self-limited or not, at any temperature that the paper tried, unless one foreign solid stayed favoured. The figures are rev-vdW-DF2's. Its new cases are too few for a pass. Of 6 processes that grew the metal, it grew it in 3, but all of those are just old cases with one more dose. In 6 that grew an oxide or a nitride, it grew no metal, but nothing else either. For 7 precursors, its temperatures of decomposition were a mean 219 K from the published ones (42% of the absolute temperature; +162 K with its sign), or 120 K (23%; +40 K) if their carbon can become graphite, against 85 K for guessing their median. Many of the published ones are only upper bounds, and one is disputed. On the old cases, which are no test of the changes, it grew the metal in 19 of the 24 that did (RPBE in 4, and rev-vdW-DF2 in 2 if every adsorbate crowds every other), and wrongly in 3 of the 11 that didn't. It was off by 78 K (16%; +58 K) in 18 lowest reported temperatures of growth, against 47 K for guessing, and by 267 K (50%; +255 K) in 8 of decomposition, or 126 K (24%; +37 K) with graphite, against 86 K. Temperatures outside 50 to 650 °C count as those ends, and without graphite 9 of the 15 precursors didn't decompose below 650 °C. Most of the processes that grew the metal burn the ligands of Ru, Rh or Ir, and none confirms the model's growth from a chloride, or of a silicide or an aluminide. The model also missed our pass mark on published processes for Co, Cu, Ni, Pt, W and four nitrides, with no silicide or aluminide among them. They were listed beforehand, but the model was then changed after runs on closely related cycles, and a few weren't calculated. In rev-vdW-DF2 it grew the metal in 13 of 15 that did (7 if every adsorbate crowds every other, and 4 in RPBE), though two of those were only a Cu precursor's own decomposition. The count stayed at 13 until more of nitrogen's steps were added, which made it 14, but that came after these results had been seen, so the gain is no test. It grew the metal in just 2 of 12 more that had been set aside as poorer tests. It grew a conducting nitride in 2 of 10 that did, and only from 450 °C. Of 28 that gave an oxide, another nitride or nothing, it wrongly grew the conductor in 11 (4 with that crowding), and nothing in 14. With O₂ or O₃ as the only co-reactant, all 12 processes of Co, Cu, Ni and W really gave oxides, but it gave the metal in 7. It was off by a mean 122 K (23% of the absolute temperature; +89 K with its sign) in 11 lowest reported temperatures of growth, most of all on the nitrides, against 79 K for guessing their median. In 11 temperatures of decomposition, many only bounds and none on Cu or Ni, it was off by 264 K (51%; +264 K), or 135 K (26%; +84 K) with graphite, against 66 K. Those figures count as 650 °C the 2 that didn't grow below that, and the 7 that didn't decompose (1 with graphite)."], "members": [{"member": "C49-TiSi₂(021)", "note": "None up to 923 K in RPBE. With shared crowding, none. TiF3 leaves as fast as its vapour pressure in the model allows at 375 to 450 °C in r²SCAN+rVV10; 325 to 350 °C in optB88-vdW. That rate is an upper bound, and the pressure can be several powers of ten off, so any etching, onset or end of growth there is unsure. In rev-vdW-DF2 at 325 to 400 °C a dose converts or removes nearly all of the main solid in the one layer within reach, so with a deeper reach it might go on.", "rev-vdW-DF2": 473.0, "r²SCAN+rVV10": 673.0}, {"member": "C54-TiSi₂(111)", "note": "None up to 923 K in optB88-vdW and RPBE. TiF3 leaves as fast as its vapour pressure in the model allows at 375 to 425 °C in r²SCAN+rVV10; 325 to 350 °C in optB88-vdW. That rate is an upper bound, and the pressure can be several powers of ten off, so any etching, onset or end of growth there is unsure. In rev-vdW-DF2 at 350 to 400 °C a dose converts or removes nearly all of the main solid in the one layer within reach, so with a deeper reach it might go on. Near or below the simulated amounts of Si*, DFT's layers rebuild the face or react, so their saturation is unsure, and a real face may go on reacting.", "r²SCAN+rVV10": 423.0}, {"member": "C54-TiSi₂(131)", "note": "That rate is an upper bound, and the pressure can be several powers of ten off, so any etching, onset or end of growth there is unsure. Whether the film grows up to 400 °C in rev-vdW-DF2 is reversed if a metal atom can join or leave the film with one halogen, as at a kink.", "rev-vdW-DF2": 698.0, "r²SCAN+rVV10": 773.0, "RPBE": 648.0}, {"member": "Ti₅Si₃(0001)", "note": "None up to 923 K in rev-vdW-DF2, r²SCAN+rVV10, optB88-vdW and RPBE. TiF3 leaves as fast as its vapour pressure in the model allows at 375 to 500 °C in r²SCAN+rVV10; 325 to 350 °C in optB88-vdW. That rate is an upper bound, and the pressure can be several powers of ten off, so any etching, onset or end of growth there is unsure. Up to 400 °C the film is etched as TiI4 (which is assumed to be as volatile as TiBr4) in only some functionals (225 to 250, 300 and 350 to 400 °C in optB88-vdW; 200 to 325 °C in RPBE), so that may be their error. In rev-vdW-DF2 at 375 to 400 °C a dose converts or removes nearly all of the main solid in the one layer within reach, so with a deeper reach it might go on."}]}, {"quantity": "the width of the film's window of self-limited growth up to 400 °C, in K (25 for each temperature in it)", "methods_and_checks": ["Our own mean-field simulations of thermal ALD on one face of the film, every 25 °C from 50 to 650 °C, with rate constants from plane-wave DFT: rev-vdW-DF2's structures and vibrations, and each functional's single points. Doses are 10 Pa of the precursor for 2 s and 100 Pa of each co-reactant for 10 s. optB88-vdW is close kin to rev-vdW-DF2, and RPBE has no dispersion, which can give a molecule a false barrier to landing. The model has only the film's own surface and buries free carbon only where a quantity says so, so it can miss the decomposition that ends a real window. It assumes that by-products never return, so that an uphill cycle can run, that a dose of Si or B limits itself, and that just one layer of a compound film can react in a cycle, and mixes freely. It also assumes that H and a co-reactant's own species don't crowd the precursor's, though in DFT's layers they do. Many windows rest on that, so a note gives rev-vdW-DF2's value with shared crowding where it differs. Each cycle has its own list of steps, whose choice can change a carbon-bearing precursor's growth hundreds of times, and decide whether there is any. A full layer can jam, since a step's products need their whole size in it, which can give a false lack of growth. Growth can be very sensitive to those sizes: making one residue 7% smaller cut one cycle's a hundredfold, and giving fragments that differ only in H their own sizes, in place of one, moved some onsets by over 200 K, in several functionals alike. Growth counts as the film's where it's near its composition, the precursor doesn't go on depositing with its residues, and no one foreign solid stays favoured, with over one atom a nm² of its foreign elements on the face, through all the doses (in unlimited growth, the precursor's) of the last cycle, or of most of the last ones where they swing. One usually is after some dose, so a real film may be impure. Growth doesn't count as self-limited where a longer dose of the precursor, or of a co-reactant with Al or Zn, was found to raise the deposit steeply, to several layers. All four functionals put every checked deposition from a halide, a carbonyl or RuO4 too far uphill, by about half of its enthalpy's mean size, so a lack of growth, or etching, may be false even where they agree. This model missed our pass mark against published processes (70% of each outcome right, and temperatures within 50 K, better than guessing their median and 75% in order). So did an earlier version, whose cases guided its changes. It ran at its own doses, on flat faces, and is fitted to no case, but wasn't built blind to any. Growth counted, self-limited or not, at any temperature that the paper tried, unless one foreign solid stayed favoured. The figures are rev-vdW-DF2's. Its new cases are too few for a pass. Of 6 processes that grew the metal, it grew it in 3, but all of those are just old cases with one more dose. In 6 that grew an oxide or a nitride, it grew no metal, but nothing else either. For 7 precursors, its temperatures of decomposition were a mean 219 K from the published ones (42% of the absolute temperature; +162 K with its sign), or 120 K (23%; +40 K) if their carbon can become graphite, against 85 K for guessing their median. Many of the published ones are only upper bounds, and one is disputed. On the old cases, which are no test of the changes, it grew the metal in 19 of the 24 that did (RPBE in 4, and rev-vdW-DF2 in 2 if every adsorbate crowds every other), and wrongly in 3 of the 11 that didn't. It was off by 78 K (16%; +58 K) in 18 lowest reported temperatures of growth, against 47 K for guessing, and by 267 K (50%; +255 K) in 8 of decomposition, or 126 K (24%; +37 K) with graphite, against 86 K. Temperatures outside 50 to 650 °C count as those ends, and without graphite 9 of the 15 precursors didn't decompose below 650 °C. Most of the processes that grew the metal burn the ligands of Ru, Rh or Ir, and none confirms the model's growth from a chloride, or of a silicide or an aluminide. The model also missed our pass mark on published processes for Co, Cu, Ni, Pt, W and four nitrides, with no silicide or aluminide among them. They were listed beforehand, but the model was then changed after runs on closely related cycles, and a few weren't calculated. In rev-vdW-DF2 it grew the metal in 13 of 15 that did (7 if every adsorbate crowds every other, and 4 in RPBE), though two of those were only a Cu precursor's own decomposition. The count stayed at 13 until more of nitrogen's steps were added, which made it 14, but that came after these results had been seen, so the gain is no test. It grew the metal in just 2 of 12 more that had been set aside as poorer tests. It grew a conducting nitride in 2 of 10 that did, and only from 450 °C. Of 28 that gave an oxide, another nitride or nothing, it wrongly grew the conductor in 11 (4 with that crowding), and nothing in 14. With O₂ or O₃ as the only co-reactant, all 12 processes of Co, Cu, Ni and W really gave oxides, but it gave the metal in 7. It was off by a mean 122 K (23% of the absolute temperature; +89 K with its sign) in 11 lowest reported temperatures of growth, most of all on the nitrides, against 79 K for guessing their median. In 11 temperatures of decomposition, many only bounds and none on Cu or Ni, it was off by 264 K (51%; +264 K), or 135 K (26%; +84 K) with graphite, against 66 K. Those figures count as 650 °C the 2 that didn't grow below that, and the 7 that didn't decompose (1 with graphite)."], "members": [{"member": "C49-TiSi₂(021)", "note": "With shared crowding, 0 K. TiF3 leaves as fast as its vapour pressure in the model allows at 375 to 450 °C in r²SCAN+rVV10; 325 to 350 °C in optB88-vdW. That rate is an upper bound, and the pressure can be several powers of ten off, so any etching, onset or end of growth there is unsure. In rev-vdW-DF2 at 325 to 400 °C a dose converts or removes nearly all of the main solid in the one layer within reach, so with a deeper reach it might go on.", "r²SCAN+rVV10": 25.0, "RPBE": 0.0}, {"member": "C54-TiSi₂(111)", "note": "With shared crowding, 75 K. TiF3 leaves as fast as its vapour pressure in the model allows at 375 to 425 °C in r²SCAN+rVV10; 325 to 350 °C in optB88-vdW. That rate is an upper bound, and the pressure can be several powers of ten off, so any etching, onset or end of growth there is unsure. In rev-vdW-DF2 at 350 to 400 °C a dose converts or removes nearly all of the main solid in the one layer within reach, so with a deeper reach it might go on. Near or below the simulated amounts of Si*, DFT's layers rebuild the face or react, so their saturation is unsure, and a real face may go on reacting.", "RPBE": 0.0}, {"member": "C54-TiSi₂(131)", "note": "That rate is an upper bound, and the pressure can be several powers of ten off, so any etching, onset or end of growth there is unsure. Whether the film grows up to 400 °C in rev-vdW-DF2 is reversed if a metal atom can join or leave the film with one halogen, as at a kink.", "rev-vdW-DF2": 0.0, "r²SCAN+rVV10": 0.0}, {"member": "Ti₅Si₃(0001)", "note": "TiF3 leaves as fast as its vapour pressure in the model allows at 375 to 500 °C in r²SCAN+rVV10; 325 to 350 °C in optB88-vdW. That rate is an upper bound, and the pressure can be several powers of ten off, so any etching, onset or end of growth there is unsure. Up to 400 °C the film is etched as TiI4 (which is assumed to be as volatile as TiBr4) in only some functionals (225 to 250, 300 and 350 to 400 °C in optB88-vdW; 200 to 325 °C in RPBE), so that may be their error. In rev-vdW-DF2 at 375 to 400 °C a dose converts or removes nearly all of the main solid in the one layer within reach, so with a deeper reach it might go on.", "rev-vdW-DF2": 0.0, "r²SCAN+rVV10": 0.0, "RPBE": 0.0}]}]}